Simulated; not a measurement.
{"film": "amorphous Ga–Sn–Zn oxide (Ga:Sn:Zn = 1:2:4)", "defect": "an oxygen vacancy", "series": "Oxygen vacancies in amorphous Ga–Sn–Zn oxide (Ga:Sn:Zn = 1:2:4), from site to site", "method": "Plane-wave PAW DFT in our DFT code, at the one k-point (¼, ¼, ¼) and at the film's own fixed lattice. r²SCAN found the structures, with the middle of a smooth cutoff at 330 eV in the searches and then at 540 eV. HSE06, DD-PBE0 and HISS are single points at those structures, at 510 eV. DD-PBE0 has 1/ε∞ = 0.275 of exact exchange, by the film's calculated ε∞, and HISS is a double range-separated hybrid. An even number of electrons was relaxed without spin, and then tested for a lower magnetic state in r²SCAN, but in the hybrids only at saddles with a narrow gap. \"HSE06, relaxed\" is no single point, but has each structure converged again in HSE06. At each charge DFT relaxed starting structures about the site, and for a full shell that stayed there a learned potential proposed more. The lowest form at the site was taken, which needn't be the lowest in the cell. Where hops were searched, it then settled, step by step, into any lower minimum that it reaches with its electrons kept, either over less than 0.2 eV or, if that minimum is no hop away, by a way no higher than its lowest hop. Values are for the settled form unless they say otherwise. A vacancy lies at that O site of the perfect film which is left over when all O are matched to those by the least movement, so it can move while trapped electrons stay on some of the same metals. An ionised one often settles at another site, and its main level then includes that move. Annealing, which wasn't done, would let an ionised one find lower sites and the glass close up further about it, and so raise its levels. Where no other start held two electrons, some moved metals or an O by 1 to 3 Å to make room for them, and how fast such a form arises is unknown. A hop moves an O or H by over 1.5 Å to another site, or changes what an H is bonded to. It keeps any trapped electrons at every minimum and saddle on its way, and in r²SCAN has a barrier back of at least 0.15 eV. Its barrier is r²SCAN's highest saddle over the start, with no zero-point energy or correction for images. Where it has several, those within 0.1 eV of that one were tested too, and some lower ones, as where its prefactor is large. Its rate adds the waiting time over any of them that lengthens the wait by a quarter or more in some method. An untested one may still be the slowest. A rate is along that one way, and counts no time in any minimum but the start. A hop's end may fall further. A single hop may be undone, so these aren't the activation energies of diffusion. Climbing-image nudged elastic bands (NEBs) ran towards the likeliest neighbouring minima. A saddle was sought at each hump, and any that converged was relaxed down both sides, until saddles, or NEBs with no hump, joined the two ends, or a few rounds had run. The lowest hops found are given, with each sort of end in turn. Rates are from harmonic transition-state theory with quantum modes and no thermal expansion, times Skodje and Truhlar's tunnelling factor for a parabolic barrier. A prefactor is one saddle's rate divided by exp(−barrier/kT), so it includes the zero-point energy, which the barrier leaves out. Every method's rate has r²SCAN's prefactor, in which any other mode within 15 cm⁻¹ of zero counts as 15. The modes are the whole cell's, at the lower cutoff. Structures and charges are r²SCAN's. A metal counts as bonded to O and to H within 2.35 and 2.2 Å for Ga, 2.6 and 2.35 Å for Sn and 2.5 and 2.25 Å for Zn. A bond to O is broken or made if it passes that by 0.15 Å on both sides. Coordinates are in Å from the O, the vacant site, the H or the middle of two H.", "film's_making": "The film is modelled by 6 cubic and periodic cells of 165 atoms, with no surface and no hydrogen of their own. They're fully oxidised (Ga at +3, Sn at +4, Zn at +2), so no cation dopes them, and they have no carriers. A learned potential cooled each from a melt, at 30 K/ps from 1,900 to 700 K, at no pressure. Its cations began mixed at random, and cells so small can't show whether they would separate. r²SCAN relaxed the cells to zero pressure, though a cube keeps a shear stress, mostly of 1 to 2 GPa, and aged them: it put a vacancy (neutral, and +2) or a proton at each O, or a hydride beside each metal atom, relaxed, undid that and relaxed again, and kept forms that were over 0.04 eV lower with no O–O or metal–metal bond. A wider search can still find lower ones. A sputtered or ALD film isn't made so, and its structure may differ.", "known_errors": "A random sample of defects was repeated, across some tens of amorphous oxides of In or Sn with various other cations. At the same structures, 55 r²SCAN barriers differed in VASP by 0.04 eV (root mean square; 5% of their mean). Against the RPA at the same structures, 227 barriers differed by 14% of their mean in r²SCAN, 8% in HSE06, 7% in DD-PBE0 and 18% in HISS (root mean squares). On average r²SCAN's were 7% lower, and HISS's 7% higher. The following tests are of the same methods in amorphous In–Ga–Zn oxides, and not in this film. At 34 sites r²SCAN's search was repeated with twice the effort and another seed. Of their 50 lowest barriers, 37 stayed within 0.05 eV. The rest moved by a median of 24%, and three several-fold, mostly as the defect began in another form. At the full cutoff and with opposite finite differences, 12 hops' r²SCAN prefactors moved by 0.08 of a decade (root mean square; 20%), but the harmonic approximation itself wasn't tested. Converged again in cells eight times as large, in r²SCAN at the lower cutoff, 61 barriers moved by 0.10 eV (root mean square; 12% of their mean), and most where the defect rearranges the film widely. Nine more had saddles whose filled level lay over r²SCAN's conduction edge or within 0.3 eV of it, and at least four of those ionised. Even with their electrons kept at the defect, the nine fell by 25% on average (17% in HSE06 at those structures), and two by over 75%. ", "lab_check": "Nothing that this method gives for defects in this film has been checked against measurements. Against six measured amorphous oxides with Sn or Mg, HSE06's gaps were on average 31% too narrow, and HISS's and DD-PBE0's 12 and 15% off (root mean squares). What follows is of the same method in oxides of In, Ga and Zn alone. We found no measured barrier or rate that is known to be this defect's, so these values are unchecked. Models of films' anneals and transistors' drift that were built on like calculations have missed their tests against measurements.", "cell": {"atoms": "Ga10 Sn20 Zn40 O95", "side_Å": 12.61, "film's_density_g/cm³": 5.86}, "site": "cell 2, site 89 (Sn2Zn), an O that was chosen at random, apart from its cell's others", "charges": [{"charge": "+2", "start": {"vacant_O_site_in_the_perfect_film,_which_isn't_the_chosen_one": {"its_metals_(and_how_many_O_each_has)": "Zn at 1.90 Å (4 O), Sn at 2.05 Å (6 O), Sn at 2.07 Å (6 O)", "Bader_charge_e": -1.3, "electron's_potential_energy_over_the_mean_at_O_eV": 0.31}}, "search": "21 relaxations at neighbouring places, 38 NEBs and 44 saddles", "hops": [{"hop": "the vacancy moves", "saddles_on_the_way": 3, "at_the_highest": "a rearrangement on the way", "film's_change": {"furthest_move": "Zn by 1.79 Å", "move_over_0.5_Å": "2 Zn, 5 O and 1 Sn", "bonds_broken": "3 Sn–O and 3 Zn–O", "bonds_made": "2 Sn–O and 5 Zn–O"}, "saddle": {"its_unstable_mode_moves_most": "O", "moving_O's_metals": "Zn at 1.84 Å (4 O), Sn at 1.99 Å (6 O)", "atoms_within_3.5_Å_of_the_moving_O_xyz": "O 0.00 0.00 0.00; Zn -0.44 0.22 1.78; Sn 1.70 -0.46 -0.91; Zn -0.33 1.65 -2.14; O 1.48 1.06 -2.21; Zn -1.33 -2.41 0.87; O -2.16 1.21 -1.55; O 2.45 -1.56 0.62; O -1.20 -1.58 -2.40; O -0.54 -1.79 2.51; O -2.14 1.43 1.90; O 1.43 -2.30 -1.77; Zn -2.82 -0.88 -1.73", "imaginary_wavenumber_cm⁻¹": 90}, "end": {"metals_about_the_emptied_site": "SnZn2"}, "end_over_the_start_eV": {"r²SCAN": 0.24, "HSE06": 0.19, "DD-PBE0": 0.19, "HISS": 0.21, "HSE06, relaxed": 0.18}, "barrier_eV": {"r²SCAN": 0.61, "HSE06": 0.66, "DD-PBE0": 0.67, "HISS": 0.74, "HSE06, relaxed": 0.65}, "barrier's_range_across_methods": {"eV": 0.13, "percent_of_their_mean": 19}, "zero-point_change_eV": -0.03, "other_saddles_that_slow_it": [{"over_r²SCAN's_highest_eV": {"r²SCAN": -0.12, "HSE06": -0.11, "DD-PBE0": -0.11, "HISS": -0.08}, "imaginary_wavenumber_cm⁻¹": 69, "zero-point_change_eV": -0.02, "prefactor_THz": {"100 °C": 11.0, "250 °C": 9.7, "400 °C": 9.4}}], "rates": {"100 °C": {"prefactor_THz": 24.0, "log10_of_the_rate_per_second": {"r²SCAN": 5.1, "HSE06": 4.4, "DD-PBE0": 4.2, "HISS": 3.3, "HSE06, relaxed": 4.6}, "range_in_decades": 1.8}, "250 °C": {"prefactor_THz": 22.0, "log10_of_the_rate_per_second": {"r²SCAN": 7.4, "HSE06": 6.9, "DD-PBE0": 6.8, "HISS": 6.1, "HSE06, relaxed": 7.0}, "range_in_decades": 1.3}, "400 °C": {"prefactor_THz": 21.0, "log10_of_the_rate_per_second": {"r²SCAN": 8.7, "HSE06": 8.3, "DD-PBE0": 8.2, "HISS": 7.6, "HSE06, relaxed": 8.3}, "range_in_decades": 1.1}}, "notes": ["Its rates count the other saddle given too, while the barrier and the prefactor beside them are those of r²SCAN's highest alone. A height over it is from single points at both saddles, as the search left them, with spin tested only at a narrow gap. Relaxed HSE06 takes HSE06's."]}, {"hop": "the vacancy moves", "saddles_on_the_way": 2, "film's_change": {"furthest_move": "O by 2.36 Å", "move_over_0.5_Å": "3 O and 3 Zn", "bonds_broken": "1 Ga–O, 1 Sn–O and 3 Zn–O", "bonds_made": "1 Ga–O, 1 Sn–O and 5 Zn–O"}, "saddle": {"its_unstable_mode_moves_most": "O", "moving_O's_metals": "Sn at 2.05 Å (5 O), Sn at 2.06 Å (5 O), Zn at 2.22 Å (5 O)", "atoms_within_3.5_Å_of_the_moving_O_xyz": "O 0.00 0.00 0.00; Sn 0.66 1.67 -0.98; Sn 1.45 -1.45 -0.18; Zn -2.07 -0.77 -0.27; Ga -0.45 0.83 2.18; O -2.05 0.05 1.43; O 2.40 0.32 -0.78; O -1.21 2.39 -0.64; O 0.69 -2.53 1.33; O 0.64 -2.43 -1.67; O 1.38 1.26 2.44; O -2.11 -1.53 -1.98; Zn 2.91 1.19 0.98; O 1.93 2.76 0.13; O -1.31 2.47 1.92", "imaginary_wavenumber_cm⁻¹": 83}, "end": {"metals_about_the_emptied_site": "GaSn2Zn"}, "end_over_the_start_eV": {"r²SCAN": 0.54, "HSE06": 0.6, "DD-PBE0": 0.62, "HISS": 0.73, "HSE06, relaxed": 0.58}, "barrier_eV": {"r²SCAN": 0.88, "HSE06": 0.94, "DD-PBE0": 0.96, "HISS": 1.08, "HSE06, relaxed": 0.93}, "barrier's_range_across_methods": {"eV": 0.19, "percent_of_their_mean": 20}, "zero-point_change_eV": -0.05, "other_saddles_that_slow_it": [{"over_r²SCAN's_highest_eV": {"r²SCAN": -0.02, "HSE06": -0.03, "DD-PBE0": -0.03, "HISS": -0.06}, "imaginary_wavenumber_cm⁻¹": 87, "zero-point_change_eV": -0.03, "prefactor_THz": {"100 °C": 21.0, "250 °C": 19.0, "400 °C": 18.0}}], "rates": {"100 °C": {"prefactor_THz": 48.0, "log10_of_the_rate_per_second": {"r²SCAN": 1.4, "HSE06": 0.7, "DD-PBE0": 0.5, "HISS": -1.0, "HSE06, relaxed": 0.9}, "range_in_decades": 2.3}, "250 °C": {"prefactor_THz": 41.0, "log10_of_the_rate_per_second": {"r²SCAN": 4.7, "HSE06": 4.3, "DD-PBE0": 4.1, "HISS": 3.1, "HSE06, relaxed": 4.3}, "range_in_decades": 1.6}, "400 °C": {"prefactor_THz": 38.0, "log10_of_the_rate_per_second": {"r²SCAN": 6.6, "HSE06": 6.2, "DD-PBE0": 6.1, "HISS": 5.3, "HSE06, relaxed": 6.3}, "range_in_decades": 1.3}}, "notes": ["Its rates count the other saddle given too, while the barrier and the prefactor beside them are those of r²SCAN's highest alone. A height over it is from single points at both saddles, as the search left them, with spin tested only at a narrow gap. Relaxed HSE06 takes HSE06's."]}, {"hop": "the vacancy moves", "saddles_on_the_way": 3, "film's_change": {"furthest_move": "O by 2.61 Å", "move_over_0.5_Å": "8 O, 4 Zn and 1 Sn", "bonds_broken": "2 Ga–O, 3 Sn–O and 5 Zn–O", "bonds_made": "2 Sn–O and 5 Zn–O"}, "saddle": {"its_unstable_mode_moves_most": "O", "moving_O's_metals": "Sn at 2.04 Å (6 O), Sn at 2.05 Å (5 O)", "atoms_within_3.5_Å_of_the_moving_O_xyz": "O 0.00 0.00 0.00; Sn 1.56 -1.06 -0.77; Sn -2.03 -0.08 0.26; Zn 1.65 1.79 0.59; O 2.68 0.18 0.48; O -2.14 1.26 -1.19; Ga -0.55 1.85 -2.02; O -1.69 0.94 2.04; O -2.04 -1.97 -0.36; O 1.08 2.36 -1.25; O 1.11 -2.79 0.24; O 0.49 -1.66 -2.48; O 0.80 1.80 2.31; Sn -0.12 0.17 3.17; Zn -0.70 -3.10 0.41; Zn -1.42 -1.98 -2.21; O 2.44 0.10 -2.48", "imaginary_wavenumber_cm⁻¹": 67}, "end": {"metals_about_the_emptied_site": "GaSn2Zn"}, "end_over_the_start_eV": {"r²SCAN": 0.29, "HSE06": 0.29, "DD-PBE0": 0.29, "HISS": 0.23, "HSE06, relaxed": 0.29}, "barrier_eV": {"r²SCAN": 0.93, "HSE06": 1.01, "DD-PBE0": 1.02, "HISS": 1.04, "HSE06, relaxed": 0.98}, "barrier's_range_across_methods": {"eV": 0.12, "percent_of_their_mean": 12}, "zero-point_change_eV": -0.01, "rates": {"100 °C": {"prefactor_THz": 15.0, "log10_of_the_rate_per_second": {"r²SCAN": 0.7, "HSE06": -0.4, "DD-PBE0": -0.5, "HISS": -0.9, "HSE06, relaxed": 0.0}, "range_in_decades": 1.6}, "250 °C": {"prefactor_THz": 16.0, "log10_of_the_rate_per_second": {"r²SCAN": 4.3, "HSE06": 3.5, "DD-PBE0": 3.4, "HISS": 3.2, "HSE06, relaxed": 3.8}, "range_in_decades": 1.1}, "400 °C": {"prefactor_THz": 16.0, "log10_of_the_rate_per_second": {"r²SCAN": 6.3, "HSE06": 5.7, "DD-PBE0": 5.6, "HISS": 5.4, "HSE06, relaxed": 5.9}, "range_in_decades": 0.9}}}]}, {"charge": "0", "start": {"vacant_O_site_in_the_perfect_film": {"its_metals_(and_how_many_O_each_has)": "Zn at 2.00 Å (4 O), Sn at 2.00 Å (6 O), Sn at 2.03 Å (6 O)", "Bader_charge_e": -1.3, "electron's_potential_energy_over_the_mean_at_O_eV": 0.26}, "trapped_electrons": {"of_the_highest_filled_level": "Sn with 4 O has 21% (and gains 0.87 e), Sn with 5 O has 9% (and gains 0.36 e)", "closest_of_those_metals": "Sn–Sn at 2.93 Å, against 3.26 in the perfect film"}}, "search": "16 relaxations at neighbouring places, 12 NEBs and 17 saddles", "ionising": "It can give electrons to the conduction band. In r²SCAN the lowest such way found has its top 0.61 eV over the start. That is only an upper bound, and has no rate, since the band lies well over its true edge at this k-point.", "hops": "None with a converged saddle and its electrons trapped all the way was found within about 3.5 eV, which doesn't show that there is none.", "notes": ["The search went on past any minimum in which its electrons stayed on the same two metals, or in the same lone pair of a Sn, Sb or Ge, and counted that as its own site."]}], "note_on_the_runs": "A run of rough relaxations has up to four, with the time of all and the steps of the longest.", "run_times": ["rough r²SCAN relaxations of a search, in our DFT code, 12 runs (164 atoms): 193 to 748 s each on 4 vCPUs (AMD EPYC, Intel Xeon).", "rough r²SCAN bands, with their saddles and descents, in our DFT code, 50 runs (164 atoms): 150 to 3,939 s each on 4 vCPUs (AMD EPYC, Intel Xeon).", "r²SCAN saddle search and single point, in our DFT code, 4 runs (164 atoms): 230 to 437 s each on 8 vCPUs (AMD EPYC, Intel Xeon).", "single points in HSE06, DD-PBE0, HISS, with the search for lower states, in our DFT code, 6 runs (164 atoms): 572 to 2,154 s each on 16 vCPUs (AMD EPYC, Intel Xeon).", "HSE06 saddle search and single point, in our DFT code, 3 runs (164 atoms): 679 to 1,247 s each on 16 vCPUs (AMD EPYC).", "r²SCAN relaxation and single point, in our DFT code, 3 runs (164 atoms): 182 to 223 s each on 8 vCPUs (AMD EPYC, Intel Xeon).", "HSE06 relaxation and single point, in our DFT code, 3 runs (164 atoms): 386 to 566 s each on 16 vCPUs (AMD EPYC, Intel Xeon).", "the whole cell's rough r²SCAN force constants, by finite differences, in our DFT code, 6 runs (164 atoms): 169 to 188 s each on one H100.", "single points in r²SCAN, HSE06, DD-PBE0, HISS, with the search for lower states, in our DFT code, 4 runs (164 atoms): 39 to 68 s each on one H100."]}